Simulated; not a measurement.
{"series": "Clusters of 4 Pt atoms", "what_changes": "the substrate", "about": "These values are gathered from the members' own records, and the series may have further members that aren't given here. A pair of members is compared in the methods that have both. The methods disagree on it if two put it in opposite orders, each by more than any stated margin, and it's otherwise too close to tell if one is within that margin. Signs are counted likewise. A percentage is null where the mean size is within the margin. Agreement between methods doesn't show that they're right.", "quantities": [{"quantity": "heaped less flat, for the whole cluster (positive if flat is lower), in eV", "methods_and_checks": ["Slab DFT in our DFT code, on the lowest flat and heaped clusters that a search with learned potentials and DFT found. Each semilocal method relaxed those, and any hybrid's or VASP's values are single points. A positive binding is a gain. One that breaks or much stretches a bond of the slab counts as reacted, and is used only where no other was found, or where most clusters react. A cluster is heaped if an atom sits on top of others, or stands over 1.2 Å above one and clearly further from the slab, so an upright one counts. Any other is called flat, and can be tilted, puckered or even three-dimensional. Either may be a saddle. This method missed our own marks against measurements. In r²SCAN+rVV10, dimers' binding on metals had a median error of 47% (0.09 eV; always guessing the measured median gives 34%), too strong in 6 of 14, with the right sign in 10 of 11 changes over 0.1 eV. Lone atoms' binding, nearly all on metals, had a median error of 26% (0.53 eV; always guessing the measured median gives 15%), too strong in 21 of 26, with the right sign in 48 of 62 changes over 0.1 eV. Whether the flat cluster of six is the lower gave the observed wetting in 50 of 59 pairs, and wrongly said 'wets' in 9 and 'does not wet' in 0, while guessing that metals alone are wetted gets 50. No nitride, silica or passivated face was among these. The search can miss a form's lowest cluster, and the slab, its mesh or a sheet's cell can be too small. A search of twice the effort from another seed, on 25 random pairs whose surface mostly stays intact, ended over 0.1 eV lower for 8 of 129 structures and as much higher for 1 (by at most 1.2 eV, or 11% of that one's binding against free atoms). It found 6 forms that the first hadn't, and missed 3. With a denser mesh (and a metal one layer thicker) or a wider sheet, the binding per atom of 12 clusters of four against free atoms moved by at most 0.09 eV (2%). Heaped less flat moved by at most 0.11 eV (10% of its mean size), but for one case whose new search missed the lowest heap, by 2.0 eV."], "members": [{"member": "Ag(111)", "note": "Its own record lists doubts.", "r²SCAN+rVV10": 1.0, "RPBE": 0.73, "PBEsol": 0.87}, {"member": "Al(111)", "note": "A reacted structure lies 2.0 eV lower in r²SCAN+rVV10. Its own record lists doubts.", "r²SCAN+rVV10": 1.89}, {"member": "Co(0001)", "note": "Its own record lists doubts.", "RPBE": 1.05}, {"member": "Cu(100)", "note": "Its own record lists doubts.", "r²SCAN+rVV10": 1.61, "RPBE": 1.21, "PBEsol": 1.44}, {"member": "Cu(111)", "note": "Its own record lists doubts.", "r²SCAN+rVV10": 1.33, "RPBE": 0.98, "PBEsol": 1.15}, {"member": "Ir(111)", "note": "Its own record lists doubts.", "r²SCAN+rVV10": 0.86, "RPBE": 0.64, "PBEsol": 0.91}, {"member": "Mo(110)", "note": "Its own record lists doubts.", "r²SCAN+rVV10": 2.24, "RPBE": 1.95, "PBEsol": 2.19}, {"member": "Pt(111)", "note": "Its own record lists doubts.", "r²SCAN+rVV10": 0.53, "RPBE": 0.25, "PBEsol": 0.41}, {"member": "Rh(111)", "note": "Its own record lists doubts.", "PBEsol": 1.01, "r²SCAN+rVV10": 1.09, "RPBE": 0.78}, {"member": "Ru(0001)", "note": "Its own record lists doubts.", "r²SCAN+rVV10": 1.21, "RPBE": 0.92, "PBEsol": 1.14}, {"member": "Ru(0001), with a quarter layer of O in hcp hollows (2×2)", "note": "Its own record lists doubts.", "r²SCAN+rVV10": 0.73, "RPBE": 0.52, "PBEsol": 0.44}, {"member": "TiN(111), with a full layer of NH in the places of the next N", "note": "A reacted structure lies 1.3 eV lower in r²SCAN+rVV10. Its own record lists doubts.", "r²SCAN+rVV10": -1.06, "RPBE": 0.19, "PBEsol": -1.8}, {"member": "W(110)", "note": "Its own record lists doubts.", "r²SCAN+rVV10": 2.29, "RPBE": 1.97, "PBEsol": 2.22}, {"member": "W(110), with half a layer of O in threefold hollows (2×1)", "note": "A reacted structure lies 2.1 eV lower in r²SCAN+rVV10. Its own record lists doubts.", "r²SCAN+rVV10": -0.34, "PBEsol": -0.42}, {"member": "a free monolayer of MoS₂, with one top S in 16 missing", "note": "Its flat form's atoms differ in height by 1.8 Å, so that form isn't a level layer. Its own record lists doubts.", "r²SCAN+rVV10": -1.05, "PBEsol": -1.45, "rev-vdW-DF2": -1.08, "HSE06+D3(BJ)": -0.63}, {"member": "bare AlN(10-10)", "note": "Its own record lists doubts.", "r²SCAN+rVV10": 0.23, "PBEsol": 0.41, "rev-vdW-DF2": 0.43, "HSE06+D3(BJ)": 0.24}, {"member": "bare GaN(10-10)", "note": "Its own record lists doubts.", "r²SCAN+rVV10": 0.16, "PBEsol": 0.3, "rev-vdW-DF2": 0.36, "HSE06+D3(BJ)": 0.12}, {"member": "bare MgO(100)", "note": "Its flat form's atoms differ in height by 0.9 Å, so that form isn't a level layer. Its own record lists doubts.", "r²SCAN+rVV10": -1.79, "PBEsol": -1.69, "rev-vdW-DF2": -1.48, "HSE06+D3(BJ)": -1.98}, {"member": "bare NiAl(110)", "note": "Its own record lists doubts.", "r²SCAN+rVV10": 1.37, "RPBE": 1.12}, {"member": "bare RuAl(110)", "note": "Its own record lists doubts.", "PBEsol": 1.43, "r²SCAN+rVV10": 1.6, "RPBE": 1.18}, {"member": "bare RuO₂(110)", "note": "Its own record lists doubts.", "PBEsol": 0.21, "r²SCAN+rVV10": -0.04, "RPBE": -0.25}, {"member": "bare TaC(100)", "note": "Its own record lists doubts.", "r²SCAN+rVV10": 0.03, "RPBE": -0.18, "PBEsol": 0.13}, {"member": "bare TiC(100)", "note": "Its own record lists doubts.", "r²SCAN+rVV10": 0.28, "RPBE": 0.08, "PBEsol": 0.23}, {"member": "bare TiN(100)", "note": "Its own record lists doubts.", "r²SCAN+rVV10": -0.41, "RPBE": -0.28, "PBEsol": -0.9}, {"member": "bare TiN(111), ending in Ti", "note": "Its own record lists doubts.", "PBEsol": 2.92, "r²SCAN+rVV10": 3.02, "RPBE": 2.85}, {"member": "bare WC(0001), ending in W", "note": "Its own record lists doubts.", "r²SCAN+rVV10": 1.8, "RPBE": 1.48, "PBEsol": 1.64}, {"member": "bare ZrN(100)", "note": "Its own record lists doubts.", "r²SCAN+rVV10": 0.59, "RPBE": 0.77, "PBEsol": -0.36}, {"member": "bare cubic TaN(100), distorted", "note": "A reacted structure lies 0.9 eV lower in PBEsol. In r²SCAN+rVV10 its lone adatom is another, from a wider search. Its own record lists doubts.", "PBEsol": 0.84, "r²SCAN+rVV10": 1.5, "RPBE": 1.79}, {"member": "bare monoclinic HfO₂(-111)", "note": "Its own record lists doubts.", "r²SCAN+rVV10": -0.63, "rev-vdW-DF2": -0.7, "HSE06+D3(BJ)": -0.71}, {"member": "bare rutile TiO₂(110)", "note": "Its own record lists doubts.", "r²SCAN+rVV10": -0.01, "PBEsol": 0.11, "rev-vdW-DF2": 0.08, "HSE06+D3(BJ)": -0.08}, {"member": "bare tetragonal W₂N(001), of the β-Mo₂N type", "note": "A reacted structure lies 0.8 eV lower in PBEsol. Its own record lists doubts.", "PBEsol": 2.44, "r²SCAN+rVV10": 2.6, "RPBE": 1.98}, {"member": "bare wurtzite ZnO(10-10)", "note": "Its flat form's atoms differ in height by 1.1 Å, so that form isn't a level layer. Its own record lists doubts.", "r²SCAN+rVV10": -0.14, "PBEsol": -0.03, "rev-vdW-DF2": 0.05, "HSE06+D3(BJ)": -0.21}, {"member": "bare α-Al₂O₃(0001)", "note": "Its flat form's atoms differ in height by 1.3 Å, so that form isn't a level layer. Its own record lists doubts.", "r²SCAN+rVV10": 0.43, "PBEsol": 0.6, "rev-vdW-DF2": 0.56, "HSE06+D3(BJ)": 0.49}, {"member": "bare β-Si₃N₄(0001)", "note": "Its own record lists doubts.", "r²SCAN+rVV10": 0.59, "PBEsol": 0.67, "rev-vdW-DF2": 0.63, "HSE06+D3(BJ)": 1.01}, {"member": "bare θ-TaN(0001), ending in Ta", "note": "Its own record lists doubts.", "PBEsol": 2.42, "RPBE": 2.25}, {"member": "graphene", "note": "Its own record lists doubts.", "r²SCAN+rVV10": -1.77, "PBEsol": -1.62, "rev-vdW-DF2": -1.51}, {"member": "hydroxylated monoclinic HfO₂(-111), with 2.3 terminal OH and 2.3 bridging OH per nm²", "note": "Its own record lists doubts.", "r²SCAN+rVV10": -0.67, "PBEsol": -0.64, "rev-vdW-DF2": -0.64, "HSE06+D3(BJ)": -0.73}, {"member": "hydroxylated α-Al₂O₃(0001), with 15.3 bridging OH per nm²", "note": "Its flat form's atoms differ in height by 1.1 Å, so that form isn't a level layer. Its own record lists doubts.", "r²SCAN+rVV10": -1.48, "PBEsol": -1.5, "rev-vdW-DF2": -1.21, "HSE06+D3(BJ)": -1.86}, {"member": "monolayer 1T-PtSe₂", "note": "Its own record lists doubts.", "r²SCAN+rVV10": -0.7, "PBEsol": -0.1, "rev-vdW-DF2": -0.43, "HSE06+D3(BJ)": -0.66}, {"member": "monolayer MoSe₂", "note": "Its own record lists doubts.", "r²SCAN+rVV10": -1.45, "PBEsol": -1.34, "rev-vdW-DF2": -1.29, "HSE06+D3(BJ)": -1.41}, {"member": "monolayer MoS₂", "note": "Its own record lists doubts.", "r²SCAN+rVV10": -1.42, "PBEsol": -1.34, "rev-vdW-DF2": -1.31, "HSE06+D3(BJ)": -1.37}, {"member": "monolayer MoTe₂", "note": "Its own record lists doubts.", "r²SCAN+rVV10": -0.88, "PBEsol": -0.7, "rev-vdW-DF2": -0.7, "HSE06+D3(BJ)": -0.93}, {"member": "monolayer WSe₂", "note": "Its own record lists doubts.", "r²SCAN+rVV10": -1.59, "PBEsol": -1.46, "rev-vdW-DF2": -1.41, "HSE06+D3(BJ)": -1.53}, {"member": "monolayer WS₂", "note": "Its own record lists doubts.", "r²SCAN+rVV10": -1.58, "PBEsol": -1.48, "rev-vdW-DF2": -1.45, "HSE06+D3(BJ)": -1.5}, {"member": "β-Si₃N₄(10-10) with 4.5 NH₂ and 4.5 NH per nm²", "note": "Its flat form's atoms differ in height by 0.8 Å, so that form isn't a level layer. A reacted structure lies 0.7 eV lower in r²SCAN+rVV10. Its own record lists doubts.", "r²SCAN+rVV10": 0.18, "PBEsol": -0.15, "rev-vdW-DF2": -0.01, "HSE06+D3(BJ)": 0.15}], "agreement": {"margin": 0.05, "PBEsol against r²SCAN+rVV10": {"on_each_member's_sign": {"agree": 34, "disagree": 2, "too_close_to_tell": 4}, "on_each_pair's_order": {"agree": 716, "disagree": 37, "too_close_to_tell": 27}, "mean_difference": -0.0698, "mean_absolute_difference_as_percent_of_the_mean_size": 19.3, "mean_absolute_difference_in_changes_between_members_as_percent_of_their_mean_size": 20.1}, "RPBE against r²SCAN+rVV10": {"on_each_member's_sign": {"agree": 19, "disagree": 1, "too_close_to_tell": 2}, "on_each_pair's_order": {"agree": 213, "disagree": 9, "too_close_to_tell": 9}, "mean_difference": -0.159, "mean_absolute_difference_as_percent_of_the_mean_size": 26.4, "mean_absolute_difference_in_changes_between_members_as_percent_of_their_mean_size": 28.3}, "rev-vdW-DF2 against r²SCAN+rVV10": {"on_each_member's_sign": {"agree": 16, "disagree": 0, "too_close_to_tell": 3}, "on_each_pair's_order": {"agree": 156, "disagree": 4, "too_close_to_tell": 11}, "mean_difference": 0.129, "mean_absolute_difference_as_percent_of_the_mean_size": 18.1, "mean_absolute_difference_in_changes_between_members_as_percent_of_their_mean_size": 15.2}, "HSE06+D3(BJ) against r²SCAN+rVV10": {"on_each_member's_sign": {"agree": 17, "disagree": 0, "too_close_to_tell": 1}, "on_each_pair's_order": {"agree": 139, "disagree": 5, "too_close_to_tell": 9}, "mean_difference": 0.0117, "mean_absolute_difference_as_percent_of_the_mean_size": 14.4, "mean_absolute_difference_in_changes_between_members_as_percent_of_their_mean_size": 20.3}}}, {"quantity": "binding per atom, against lone adatoms, in eV"}, {"quantity": "energy per atom over the bulk metal, in eV"}]}